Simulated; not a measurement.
{"formula": "LuFeH5", "space_group": "Cmcm", "property": "orbital make-up of the electronic states", "method": {"name": "r²SCAN, with Löwdin's projections of the states", "program": "our DFT code", "known_error": "In our tests on 61 crystals, our DFT code and VASP agreed within 0.05 eV on a centre and 1 point on a share nine times in ten, but another choice of orbitals often changes a share by 10 to 60% of itself, and typically moves a centre by 0.1 eV, or by 0.3 for an early metal's d and 0.7 for a metal's p."}, "notes": ["Our DFT code projects the states on free atoms' orbitals, made orthogonal by Löwdin's method, and our own script averages over energy, so counts and shares are approximate.", "A shell's centre is the mean energy of the middle 80% of its filled states, over all its element's atoms, and its marks are the means around their 10% and 90% points. Its count includes its share of the bonds, so a formally empty shell has one too.", "Energies are from the valence-band top, and states are counted down to −12 eV, or −17 for Lu 5d. A shell may have gaps between its marks, so its centre is a mean and needn't be a level. Weight in a distant band can pull a mark far out, and the centre too.", "The shares of the highest filled and the lowest empty state are means over any states that are degenerate with them. Those within 0.3 eV can differ, since a flatter band nearby can outweigh that state.", "The rest of the states lies in shells that aren't named, such as most elements' outer s, or in no orbital, as between the atoms. Most metals' empty p shells aren't projected on, so their neighbours' counts and shares take in part of that weight.", "The d shell of Lu is wide enough to take in part of the neighbours' states, so its weight in the filled states can be too high.", "r²SCAN puts Lu's filled 4f levels too high, so their centre is too shallow.", "These states are calculated without spin–orbit coupling, which would split Lu 4f.", "The remaining notes are on the crystal's structure and ground state.", "The gap in r²SCAN is typically 20 to 30% too narrow, by our tests."], "values": {"filled_shells": {"Lu 5d": {"electrons_per_atom": 2.0, "centre_eV": -3.97, "lower_mark_eV": -6.6, "upper_mark_eV": -0.9}, "Lu 4f": {"electrons_per_atom": 14.0, "centre_eV": -4.31, "lower_mark_eV": -4.5, "upper_mark_eV": -4.1}, "Fe 3d": {"electrons_per_atom": 7.1, "centre_eV": -1.22, "lower_mark_eV": -4.5, "upper_mark_eV": -0.2}, "H 1s": {"electrons_per_atom": 1.2, "centre_eV": -4.68, "lower_mark_eV": -7.5, "upper_mark_eV": -2.3}}, "shares_within_0.3_eV_of_the_valence_band_top_percent": {"Fe 3d": 94, "Lu 5d": 3, "H 1s": 2, "the rest": 1}, "shares_within_0.3_eV_of_the_conduction_band_bottom_percent": {"Fe 3d": 76, "Lu 5d": 17, "H 1s": 4, "the rest": 3}, "shares_of_the_highest_filled_state_percent": {"Fe 3d": 98, "the rest": 2}, "shares_of_the_lowest_empty_state_percent": {"Fe 3d": 69, "Lu 5d": 24, "H 1s": 3, "the rest": 4}}, "structure": {"cell": {"a": 4.489, "b": 7.885, "c": 5.792}, "sites": [["Lu", "4c", 0, 0.3318, 0.25], ["Fe", "4a", 0, 0, 0], ["H", "4c", 0, 0.8986, 0.25], ["H", "16h", 0.2471, 0.3755, 0.5659]], "relaxed_in": "r²SCAN", "starting_structure": "a guess, made by putting other elements into another crystal's structure, and relaxing or resizing it with learned potentials"}, "ground_state": {"method": "r²SCAN", "program": "our DFT code", "energy_above_hull_meV_per_atom": 0, "magnetic_order": "none"}, "run_times": {"this_property": ["Our DFT code, r²SCAN single point with density of states (14 atoms, 245 k-points, 1,960-point k-mesh for the density of states): 25 s on 16 vCPUs (Intel Xeon)."]}}